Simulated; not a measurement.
{"material": "C2/m As₂Te₃(100) on Cmce FeSi₂(010)", "family": "junctions of semiconductors and insulators", "design": {"substrate": "FeSi2", "film": "As2Te3", "fit": 1}, "method": "One abrupt interface between two stoichiometric slabs in vacuum, at 0 K, with the film strained to the substrate. Indices are on the axes of each space group's standard setting. Each crystal was relaxed beforehand in r²SCAN+rVV10 in VASP. The learned potential PET-MAD ranked its faces and endings, and with D3 chose the arrangement, and but for magnetic metals and some other magnets set the film's thinning and inner displacements and each slab's far face, which DFT holds as they are. r²SCAN+rVV10 in our DFT code (PAW, 480 eV, dipole correction) relaxed up to 6 Å on each side of the interface, and the same atoms of each slab alone, for up to three pairs of endings. The values are those of the pair with the highest work of separation less the cost of its two cuts, which is the potential's less what the bare slabs gain in DFT. Band edges are those of the unstrained bulk crystals in HSE06, plus any spin–orbit shift from r²SCAN in VASP, lined up by the atoms' potentials in each slab's middle, and followed to the interface along any field there.", "check_against_measurements": {"summary": "The valence offsets were compared with published measurements on 103 pairs, whatever face was measured, and the conduction offsets on 40, many of them derived from measured gaps. They were 0.91 and 0.93 eV off (root mean square). Half of the valence offsets were within 0.38 eV, but 19 missed by over 1 eV, and the worst by 3.9 eV. Sorted afterwards, those with a face that is said to be made neutral by a partly filled plane, or with a warning of a field, did no better than predicting no change, and those with a gap of over 6 eV were about 1.2 eV off. The work and the dipole are unchecked. About a fifth of the library was added after this comparison: most of its magnets, ordered alloys and semimetals, every crystal of over 24 atoms, and those with Pr, Nd or a noble gas.", "properties": {"valence offset": {"bar": "missed, with a mean error in a change of 0.92 eV, against a bar of 0.35 and 1.76 for predicting no change", "least_change_taken_as_resolved": "0.95 eV"}, "conduction offset": {"bar": "missed, with a mean error in a change of 0.70 eV, against a bar of 0.35 and 1.42 for predicting no change", "least_change_taken_as_resolved": "0.95 eV"}}}, "known_limit": "Our DFT code often warns that a k-mesh, which is shifted off Γ, lacks the crystal's symmetry. For 107 bulk crystals with that warning, the HSE06 gaps were within 0.1 eV of VASP's. Its effect on the slabs is untested.", "warnings": ["Spin–orbit coupling may close or invert As₂Te₃'s gap, which these edges don't allow for, so they may be out by a few tenths of an eV.", "Nothing tests how far the two crystals would react in time, or whether this interface could be grown. Other faces, endings or oxygen contents can give very different values."], "caution": "Some of these results are doubtful; see the notes after them.", "substrate": {"formula": "FeSi2", "space_group": "Cmce", "lattice_lengths_A": [9.8, 7.695, 7.743], "face": "(010)", "cells_in_the_ending": 1, "outer_planes_before_relaxing": "FeSi₂, FeSi₂ at 0.7 Å, Si₄ at 2.0 Å, Fe₄ at 2.4 Å (the cut goes through a plane of Fe₂Si₄, and leaves it partly filled, with FeSi₂)", "on_the_relaxed_bare_face": "each element's outermost atom lies at a depth of 0.0 Å for Fe and 0.2 Å for Si", "hse06_gap_eV": 1.62, "r2scan_rvv10_gap_without_spin_orbit_coupling_eV": 0.97, "spin_orbit_coupling_included": false, "bare_ionisation_energy_eV": 5.29, "bare_electron_affinity_eV": 3.67}, "film": {"formula": "As2Te3", "space_group": "C2/m", "lattice_lengths_A": [14.653, 4.022, 10.022], "face": "(100)", "cells_in_the_ending": 1, "outer_planes_before_relaxing": "Te, AsTe at 1.3 Å, AsTe at 2.6 Å", "on_the_relaxed_bare_face": "each element's outermost atom lies at a depth of 0.0 Å for Te and 1.2 Å for As", "note": "The lattice lengths are the unstrained crystal's, and the bare levels the strained film's.", "hse06_gap_eV": 0.67, "r2scan_rvv10_gap_without_spin_orbit_coupling_eV": 0.57, "spin_orbit_coupling_included": true, "bare_ionisation_energy_eV": 4.81, "bare_electron_affinity_eV": 4.15}, "fit": "2 cells of As₂Te₃(100) on 1 of FeSi₂(010), with [010] along [001], in 75.9 Å² and 224 atoms; the film is strained by −2.2% and −3.7% in the plane and +2.5% along its normal", "values": {"valence_offset_eV": -0.11, "conduction_offset_eV": -1.07, "work_of_separation_J_per_m2": 1.66, "shortest_distance_across_A": 2.22, "interface_dipole_eV": -0.59, "alignment": "between types I and II, as the two valence edges are nearly level"}, "standard_errors": {"work_of_separation_J_per_m2": 0.02, "valence_offset_eV": 0.15, "conduction_offset_eV": 0.15, "interface_dipole_eV": 0.17, "shortest_distance_across_A": 0.07}, "definitions": {"valence_offset_eV": "The film's valence edge less the substrate's.", "conduction_offset_eV": "The film's conduction edge less the substrate's.", "work_of_separation_J_per_m2": "The energy to part the interface into two relaxed slabs, with the film still strained.", "shortest_distance_across_A": "The shortest distance between an atom of the substrate and one of the film.", "interface_dipole_eV": "How far joining raises the film's levels against the substrate's, from where a common vacuum level puts them.", "standard_errors": "Rough allowances for tied endings, a field in a slab, charge in r²SCAN's bands or a semimetal's gap on the k-mesh. They aren't statistical, and leave out the method's own error."}, "search": ["the learned potential PET-MAD, with D3's dispersion, relaxed 32 placings of 2 pairs of endings, and has a work of separation of 1.71 J/m² for this one", "FeSi₂ ends, before relaxing and in one cell of its face, in FeSi₂, FeSi₂ at 0.7 Å, Si₄ at 2.0 Å, Fe₄ at 2.4 Å (the cut goes through a plane of Fe₂Si₄, and leaves it partly filled, with FeSi₂)", "As₂Te₃ ends, before relaxing and in one cell of its face, in Te, AsTe at 1.3 Å, AsTe at 2.6 Å"], "other_endings": ["in the same DFT with FeSi₂ ending in Si₂, Fe₂ at 0.3 Å, Si₂ at 0.7 Å, Fe₂Si₄ at 2.0 Å (the cut goes through a plane of Si₄, and leaves it partly filled, with Si₂), which ranks 0.04 J/m² behind: valence offset +0.19 eV, conduction offset −0.77 eV, dipole −0.25 eV and work of separation 1.62 J/m², with a bare ionisation energy of 5.25 eV for FeSi₂ and As–Si nearest across (its joined cell's furthest atom, of Te, moved 1.94 Å; less sure, for a field in a slab, next to no gap in the joined cell, states deep in a bare slab's gap, a rearranged joined cell and the start of a reaction or of mixing)", "another pair of endings ties with the first, in this ranking or in the potential's alone, so its values could have come first"], "bonding": "shortest distance across 2.22 Å (As–Si, the film's atom first); contacts within 1.17 times their covalent radii and 0.7 Å of both atoms' shortest: As–Si 4.0 per nm² at 2.22–2.63 Å, As–Fe 4.0 per nm² at 2.40–2.57 Å, Te–Fe 5.3 per nm² at 2.57–2.74 Å, Te–Si 7.9 per nm² at 2.58–2.68 Å", "structure": {"cell_A": [[7.743, 0.0, 0.0], [0.0, 9.8, 0.0], [0.0, 0.0, 67.2]], "symbols": "Fe Si Si Si Si Fe Si Si Si Si Fe Fe Fe Fe Si Si Si Si Fe Fe Si Si Si Si Si Si Si Si Fe Fe Si Si Si Si Fe Fe Fe Fe Si Si Si Si Fe Fe Si Si Si Si Si Si Si Si Fe Fe Si Si Si Si Fe Fe Fe Fe Si Si Si Si Fe Fe Si Si Si Si Si Si Si Si Fe Fe Si Si Si Si Fe Fe Fe Fe Si Si Si Si Fe Fe Si Si Si Si Si Si Si Si Fe Fe Si Si Si Si Fe Fe Fe Fe Si Si Si Si Fe Fe Si Si Si Si Si Si Si Si Fe Fe Si Si Si Si Fe Fe Fe Fe Si Si Si Si Fe Si Si Si Si Fe Te As Te As Te Te As Te As Te Te As Te As Te Te As Te As Te Te As Te As Te Te As Te As Te Te As Te As Te Te As Te As Te Te As Te As Te Te As Te As Te Te As Te As Te Te As Te As Te Te As Te As Te Te As Te As Te Te As Te As Te Te As Te As Te", "substrate_atoms": 144, "positions_from_the_learned_potential_A": [[1.55, 9.8, 6.93], [3.54, 1.17, 7.1], [3.54, 8.62, 7.1], [7.36, 8.55, 7.41], [7.36, 1.24, 7.41], [5.42, 9.8, 7.75], [2.17, 3.66, 8.84], [1.77, 8.52, 8.77], [2.17, 6.13, 8.84], [1.78, 1.27, 8.77], [0.06, 7.04, 9.18], [0.06, 2.76, 9.18], [3.91, 7.66, 9.14], [3.91, 2.14, 9.14], [5.63, 6.09, 9.35], [6.02, 1.26, 9.49], [5.63, 3.71, 9.35], [6.02, 8.54, 9.49], [1.46, 4.9, 10.66], [2.4, 9.8, 10.62], [3.54, 6.15, 10.86], [0.38, 1.25, 10.86], [3.54, 3.66, 10.86], [0.38, 8.55, 10.86], [4.25, 8.54, 11.22], [7.34, 3.65, 11.21], [4.25, 1.26, 11.21], [7.34, 6.15, 11.21], [6.28, 9.8, 11.5], [5.36, 4.9, 11.5], [2.11, 8.56, 12.62], [1.76, 3.66, 12.61], [2.11, 1.24, 12.62], [1.77, 6.14, 12.61], [0.0, 2.12, 12.95], [0.0, 7.68, 12.95], [3.87, 2.78, 12.95], [3.87, 7.02, 12.95], [5.63, 1.24, 13.3], [5.99, 6.14, 13.3], [5.63, 8.56, 13.3], [5.99, 3.66, 13.3], [1.45, 9.8, 14.44], [2.42, 4.9, 14.44], [3.49, 1.26, 14.7], [0.38, 6.16, 14.7], [3.49, 8.54, 14.7], [0.38, 3.64, 14.7], [4.26, 3.64, 15.06], [7.36, 8.54, 15.06], [4.26, 6.16, 15.06], [7.36, 1.26, 15.06], [6.29, 4.9, 15.32], [5.32, 9.8, 15.32], [2.11, 3.66, 16.46], [1.76, 8.56, 16.46], [2.11, 6.14, 16.46], [1.76, 1.24, 16.46], [0.0, 7.02, 16.8], [0.0, 2.78, 16.8], [3.87, 7.68, 16.8], [3.87, 2.12, 16.8], [5.63, 6.14, 17.14], [5.99, 1.24, 17.14], [5.63, 3.66, 17.14], [5.99, 8.56, 17.14], [1.45, 4.9, 18.29], [2.42, 9.8, 18.29], [3.49, 6.16, 18.54], [0.38, 1.26, 18.54], [3.49, 3.64, 18.54], [0.38, 8.54, 18.54], [4.26, 8.54, 18.91], [7.36, 3.64, 18.91], [4.26, 1.26, 18.91], [7.36, 6.16, 18.91], [6.29, 9.8, 19.16], [5.32, 4.9, 19.16], [2.11, 8.56, 20.31], [1.76, 3.66, 20.31], [2.11, 1.24, 20.31], [1.76, 6.14, 20.31], [0.0, 2.12, 20.65], [0.0, 7.68, 20.65], [3.87, 2.78, 20.65], [3.87, 7.02, 20.65], [5.63, 1.24, 20.99], [5.99, 6.14, 20.99], [5.63, 8.56, 20.99], [5.99, 3.66, 20.99], [1.45, 0.0, 22.13], [2.42, 4.9, 22.13], [3.49, 1.26, 22.39], [0.38, 6.16, 22.39], [3.49, 8.54, 22.39], [0.38, 3.64, 22.39], [4.26, 3.64, 22.75], [7.36, 8.54, 22.75], [4.26, 6.16, 22.75], [7.36, 1.26, 22.75], [6.29, 4.9, 23.01], [5.32, 9.8, 23.01], [2.11, 3.66, 24.15], [1.76, 8.56, 24.15], [2.11, 6.14, 24.15], [1.76, 1.24, 24.15], [0.0, 7.02, 24.5], [0.0, 2.78, 24.5], [3.87, 7.68, 24.5], [3.87, 2.12, 24.5], [5.64, 6.14, 24.82], [5.98, 1.24, 24.83], [5.62, 3.65, 24.82], [5.99, 8.56, 24.84], [1.44, 4.89, 25.95], [2.4, 0.0, 26.0], [3.5, 6.14, 26.19], [0.37, 1.25, 26.22], [3.49, 3.64, 26.22], [0.39, 8.55, 26.24], [4.25, 8.54, 26.58], [7.34, 3.64, 26.56], [4.24, 1.26, 26.59], [7.37, 6.16, 26.57], [6.26, 0.02, 26.86], [5.33, 4.89, 26.83], [2.21, 8.51, 28.01], [1.69, 3.66, 27.9], [2.15, 1.26, 27.97], [1.75, 6.13, 27.94], [7.7, 2.09, 28.29], [7.74, 7.69, 28.31], [3.8, 2.84, 28.36], [3.87, 6.95, 28.23], [5.56, 1.31, 28.67], [6.03, 6.16, 28.63], [5.57, 8.49, 28.64], [6.03, 3.66, 28.65], [2.41, 4.82, 29.7], [0.43, 6.17, 30.01], [0.44, 3.6, 30.07], [4.44, 3.84, 30.43], [4.26, 6.19, 30.31], [6.3, 4.99, 30.63], [4.22, 2.48, 60.27], [2.29, 1.04, 59.07], [6.15, 5.79, 58.77], [4.21, 4.06, 57.69], [4.22, 8.7, 57.28], [6.15, 2.17, 56.69], [2.28, 6.85, 56.25], [4.22, 5.13, 55.16], [4.22, 0.09, 54.94], [2.29, 8.5, 53.69], [6.16, 2.89, 52.67], [4.23, 1.5, 51.42], [4.22, 6.25, 51.23], [6.16, 4.55, 50.14], [6.16, 9.25, 49.8], [4.22, 2.7, 49.08], [4.23, 7.41, 48.73], [6.16, 5.71, 47.64], [6.16, 0.67, 47.45], [4.22, 9.08, 46.2], [4.23, 3.47, 45.18], [2.29, 2.07, 43.94], [6.16, 6.83, 43.74], [4.22, 5.13, 42.65], [4.23, 0.03, 42.31], [6.16, 3.27, 41.59], [2.29, 7.98, 41.24], [4.23, 6.29, 40.15], [4.22, 1.25, 39.96], [2.29, 9.66, 38.71], [6.16, 4.05, 37.7], [4.22, 2.6, 36.54], [4.29, 7.33, 36.38], [6.22, 5.57, 35.0], [6.17, 0.63, 34.5], [4.25, 3.8, 34.18], [4.19, 8.71, 34.12], [6.22, 6.72, 32.52], [6.85, 3.01, 31.92], [5.16, 9.77, 30.82], [0.35, 2.48, 60.27], [6.16, 1.04, 59.07], [2.28, 5.79, 58.77], [0.34, 4.06, 57.69], [0.35, 8.7, 57.28], [2.28, 2.17, 56.69], [6.15, 6.85, 56.25], [0.34, 5.13, 55.16], [0.35, 0.09, 54.94], [6.16, 8.5, 53.69], [2.29, 2.89, 52.67], [0.36, 1.5, 51.42], [0.35, 6.25, 51.23], [2.29, 4.55, 50.14], [2.29, 9.25, 49.8], [0.35, 2.7, 49.08], [0.36, 7.41, 48.73], [2.29, 5.71, 47.64], [2.29, 0.67, 47.45], [0.35, 9.08, 46.2], [0.36, 3.47, 45.18], [6.16, 2.07, 43.94], [2.29, 6.83, 43.74], [0.35, 5.13, 42.65], [0.36, 0.03, 42.31], [2.28, 3.27, 41.59], [6.16, 7.98, 41.24], [0.36, 6.29, 40.15], [0.35, 1.25, 39.96], [6.16, 9.66, 38.71], [2.29, 4.05, 37.7], [0.36, 2.59, 36.59], [0.4, 7.37, 36.35], [2.43, 5.9, 35.09], [2.33, 0.79, 34.45], [0.49, 3.85, 34.13], [0.42, 8.72, 34.09], [2.26, 6.48, 31.88], [2.72, 2.44, 30.62], [0.65, 9.76, 29.77]], "relaxed_positions_A": [[1.55, 9.8, 6.93], [3.54, 1.17, 7.1], [3.54, 8.62, 7.1], [7.36, 8.55, 7.41], [7.36, 1.24, 7.41], [5.42, 9.8, 7.75], [2.17, 3.66, 8.84], [1.77, 8.52, 8.77], [2.17, 6.13, 8.84], [1.78, 1.27, 8.77], [0.06, 7.04, 9.18], [0.06, 2.76, 9.18], [3.91, 7.66, 9.14], [3.91, 2.14, 9.14], [5.63, 6.09, 9.35], [6.02, 1.26, 9.49], [5.63, 3.71, 9.35], [6.02, 8.54, 9.49], [1.46, 4.9, 10.66], [2.4, 9.8, 10.62], [3.54, 6.15, 10.86], [0.38, 1.25, 10.86], [3.54, 3.66, 10.86], [0.38, 8.55, 10.86], [4.25, 8.54, 11.22], [7.34, 3.65, 11.21], [4.25, 1.26, 11.21], [7.34, 6.15, 11.21], [6.28, 9.8, 11.5], [5.36, 4.9, 11.5], [2.11, 8.56, 12.62], [1.76, 3.66, 12.61], [2.11, 1.24, 12.62], [1.77, 6.14, 12.61], [0.0, 2.12, 12.95], [0.0, 7.68, 12.95], [3.87, 2.78, 12.95], [3.87, 7.02, 12.95], [5.63, 1.24, 13.3], [5.99, 6.14, 13.3], [5.63, 8.56, 13.3], [5.99, 3.66, 13.3], [1.45, 9.8, 14.44], [2.42, 4.9, 14.44], [3.49, 1.26, 14.7], [0.38, 6.16, 14.7], [3.49, 8.54, 14.7], [0.38, 3.64, 14.7], [4.26, 3.64, 15.06], [7.36, 8.54, 15.06], [4.26, 6.16, 15.06], [7.36, 1.26, 15.06], [6.29, 4.9, 15.32], [5.32, 9.8, 15.32], [2.11, 3.66, 16.46], [1.76, 8.56, 16.46], [2.11, 6.14, 16.46], [1.76, 1.24, 16.46], [0.0, 7.02, 16.8], [0.0, 2.78, 16.8], [3.87, 7.68, 16.8], [3.87, 2.12, 16.8], [5.63, 6.14, 17.14], [5.99, 1.24, 17.14], [5.63, 3.66, 17.14], [5.99, 8.56, 17.14], [1.45, 4.9, 18.29], [2.42, 9.8, 18.29], [3.49, 6.16, 18.54], [0.38, 1.26, 18.54], [3.49, 3.64, 18.54], [0.38, 8.54, 18.54], [4.26, 8.54, 18.91], [7.36, 3.64, 18.91], [4.26, 1.26, 18.91], [7.36, 6.16, 18.91], [6.29, 9.8, 19.16], [5.32, 4.9, 19.16], [2.11, 8.56, 20.31], [1.76, 3.66, 20.31], [2.11, 1.24, 20.31], [1.76, 6.14, 20.31], [0.0, 2.12, 20.65], [0.0, 7.68, 20.65], [3.87, 2.78, 20.65], [3.87, 7.02, 20.65], [5.63, 1.24, 20.99], [5.99, 6.14, 20.99], [5.63, 8.56, 20.99], [5.99, 3.66, 20.99], [1.45, 0.0, 22.13], [2.42, 4.9, 22.13], [3.49, 1.26, 22.39], [0.38, 6.16, 22.39], [3.49, 8.54, 22.39], [0.38, 3.64, 22.39], [4.26, 3.64, 22.75], [7.36, 8.54, 22.75], [4.26, 6.16, 22.75], [7.36, 1.26, 22.75], [6.29, 4.9, 23.01], [5.32, 9.8, 23.01], [2.11, 3.66, 24.15], [1.76, 8.56, 24.15], [2.11, 6.14, 24.15], [1.76, 1.24, 24.15], [0.0, 7.02, 24.5], [0.0, 2.78, 24.5], [3.87, 7.68, 24.5], [3.87, 2.12, 24.5], [5.63, 6.14, 24.83], [5.98, 1.24, 24.84], [5.62, 3.66, 24.83], [5.99, 8.56, 24.84], [1.45, 4.89, 25.96], [2.41, 0.01, 26.01], [3.49, 6.14, 26.21], [0.38, 1.25, 26.24], [3.49, 3.64, 26.25], [0.4, 8.54, 26.26], [4.27, 8.53, 26.59], [7.34, 3.63, 26.58], [4.25, 1.26, 26.62], [7.37, 6.16, 26.59], [6.26, 0.01, 26.88], [5.33, 4.89, 26.85], [2.21, 8.52, 28.03], [1.7, 3.66, 27.94], [2.16, 1.27, 27.99], [1.76, 6.14, 27.98], [7.71, 2.1, 28.3], [7.74, 7.7, 28.33], [3.82, 2.84, 28.4], [3.88, 6.96, 28.26], [5.59, 1.32, 28.68], [6.02, 6.16, 28.66], [5.58, 8.49, 28.67], [6.03, 3.67, 28.67], [2.4, 4.82, 29.75], [0.42, 6.17, 30.04], [0.41, 3.56, 30.11], [4.43, 3.84, 30.47], [4.24, 6.19, 30.32], [6.3, 5.0, 30.67], [4.25, 2.6, 60.31], [2.32, 1.15, 59.11], [6.18, 5.91, 58.82], [4.24, 4.17, 57.73], [4.25, 8.82, 57.32], [6.18, 2.28, 56.73], [2.31, 6.97, 56.3], [4.24, 5.24, 55.2], [4.25, 0.21, 54.98], [2.31, 8.61, 53.73], [6.19, 3.01, 52.72], [4.26, 1.61, 51.47], [4.25, 6.36, 51.27], [6.19, 4.67, 50.18], [6.19, 9.37, 49.84], [4.25, 2.81, 49.12], [4.26, 7.52, 48.77], [6.19, 5.82, 47.68], [6.19, 0.79, 47.49], [4.25, 9.19, 46.24], [4.26, 3.59, 45.23], [2.32, 2.19, 43.98], [6.19, 6.94, 43.78], [4.25, 5.24, 42.69], [4.26, 0.15, 42.35], [6.18, 3.39, 41.63], [2.32, 8.1, 41.28], [4.26, 6.4, 40.19], [4.25, 1.36, 40.0], [2.31, 9.77, 38.75], [6.19, 4.16, 37.74], [4.3, 2.66, 36.58], [4.32, 7.46, 36.58], [6.19, 5.54, 34.96], [6.22, 0.61, 34.55], [4.27, 3.77, 34.22], [4.22, 8.67, 34.18], [6.2, 6.74, 32.55], [6.76, 3.02, 31.94], [5.08, 9.81, 30.84], [0.38, 2.6, 60.31], [6.19, 1.15, 59.11], [2.31, 5.91, 58.82], [0.37, 4.17, 57.73], [0.38, 8.82, 57.32], [2.31, 2.28, 56.73], [6.18, 6.97, 56.3], [0.37, 5.24, 55.2], [0.38, 0.21, 54.98], [6.19, 8.61, 53.73], [2.32, 3.01, 52.72], [0.39, 1.61, 51.47], [0.38, 6.36, 51.27], [2.32, 4.67, 50.18], [2.32, 9.37, 49.84], [0.38, 2.81, 49.12], [0.39, 7.52, 48.77], [2.32, 5.82, 47.68], [2.32, 0.79, 47.49], [0.38, 9.19, 46.24], [0.39, 3.59, 45.23], [6.19, 2.19, 43.98], [2.32, 6.94, 43.78], [0.38, 5.24, 42.69], [0.39, 0.15, 42.35], [2.31, 3.39, 41.63], [6.19, 8.1, 41.28], [0.38, 6.4, 40.19], [0.38, 1.36, 40.0], [6.19, 9.77, 38.75], [2.32, 4.16, 37.74], [0.35, 2.67, 36.55], [0.36, 7.4, 36.51], [2.4, 5.85, 35.56], [2.33, 0.81, 34.43], [0.5, 3.93, 34.17], [0.45, 8.69, 34.17], [2.23, 6.49, 31.92], [2.72, 2.44, 30.68], [0.69, 9.75, 29.81]], "largest_force_eV_per_A": 0.05}, "notes_on_the_results": {"warnings": ["Alone, the slab of FeSi₂ has states deep in its gap, as a face that isn't fully reconstructed does. Its bare levels, the dipole and the work may therefore be far from a real surface's, and so may the line-up where the crystals hardly bond.", "The joined cell has rearranged, moving an atom of As in As₂Te₃ by 1.9 Å, and another search could end elsewhere.", "The crystals have begun to react or mix, and the values include that. These atoms have lost at least half of their shortest bonds to their own crystal, and are bonded to the other: 1 As of As₂Te₃ (from Te to Si), 2 Te of As₂Te₃ (from As to Si) and 1 Te of As₂Te₃ (from As to Fe)."]}, "run_times": ["structure search with the learned potential PET-MAD and D3 (224 atoms): 581 s on 16 vCPUs (Intel Xeon).", "r²SCAN+rVV10 potentials and edges of a bulk crystal in our DFT code, 2 runs (10 to 24 atoms): 6 to 9 s each on 16 vCPUs (AMD EPYC).", "HSE06 band edges of a bulk crystal in our DFT code, 2 runs (10 to 24 atoms): 19 s each on 16 vCPUs (AMD EPYC).", "r²SCAN+rVV10 relaxation of a slab in our DFT code, 5 runs (80 to 224 atoms): 121 to 2,107 s each on 16 vCPUs (AMD EPYC, Intel Xeon).", "r²SCAN+rVV10 single point of a slab in our DFT code, 5 runs (80 to 224 atoms): 90 to 854 s each on 16 vCPUs (AMD EPYC, Intel Xeon)."]}